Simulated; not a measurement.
{"series": "The 180° wall on (10-10), the zigzag inversion boundary IDB*, in GaN, with Mg in place of Ga, with a charge of −1, at (0.333, 0.667, 0) of the non-polar parent's cell", "what_changes": "the cell's width", "about": "These values are gathered from the members' own records, and the series may have further members that aren't given here. A pair of members is compared in the methods that have both. The methods disagree on it if two put it in opposite orders, each by more than any stated margin, and it's otherwise too close to tell if one is within that margin. Signs are counted likewise. A percentage is null where the mean size is within the margin. Agreement between methods doesn't show that they're right.", "quantities": [{"quantity": "the defect's binding energy to the wall, in eV", "methods_and_checks": ["Plane-wave PAW DFT at 0 K in the DFT code. The structures are r²SCAN+rVV10's, and the other methods are single points on those, scaled to their own lattices. No measured binding energy was found. In cells of 1.5 to 2.25 times the area, those of 54 cases in wurtzites changed on average by 7% of their mean size (one more took another form), three in PbTiO₃ by 27% and nine in HfO₂ by 23%."], "members": [{"member": "one defect to 99 Å²", "r²SCAN+rVV10": 0.101, "r²SCAN": 0.095, "PBEsol": 0.091, "LDA": 0.104, "HSE06": 0.095}, {"member": "one defect to 197 Å²", "r²SCAN+rVV10": 0.101, "r²SCAN": 0.095, "PBEsol": 0.09, "LDA": 0.103, "HSE06": 0.094}], "agreement": {"margin": 0.02, "all methods": {"on_each_member's_sign": {"agree": 2, "disagree": 0}, "on_each_pair's_order": {"agree": 0, "disagree": 0, "too_close_to_tell": 1}}, "r²SCAN against r²SCAN+rVV10": {"on_each_member's_sign": {"agree": 2, "disagree": 0}, "on_each_pair's_order": {"agree": 0, "disagree": 0, "too_close_to_tell": 1}, "mean_difference": -0.006, "mean_absolute_difference_as_percent_of_the_mean_size": 5.9, "mean_absolute_difference_in_changes_between_members_as_percent_of_their_mean_size": null}, "PBEsol against r²SCAN+rVV10": {"on_each_member's_sign": {"agree": 2, "disagree": 0}, "on_each_pair's_order": {"agree": 0, "disagree": 0, "too_close_to_tell": 1}, "mean_difference": -0.0105, "mean_absolute_difference_as_percent_of_the_mean_size": 10.4, "mean_absolute_difference_in_changes_between_members_as_percent_of_their_mean_size": null}, "LDA against r²SCAN+rVV10": {"on_each_member's_sign": {"agree": 2, "disagree": 0}, "on_each_pair's_order": {"agree": 0, "disagree": 0, "too_close_to_tell": 1}, "mean_difference": 0.0025, "mean_absolute_difference_as_percent_of_the_mean_size": 2.5, "mean_absolute_difference_in_changes_between_members_as_percent_of_their_mean_size": null}, "HSE06 against r²SCAN+rVV10": {"on_each_member's_sign": {"agree": 2, "disagree": 0}, "on_each_pair's_order": {"agree": 0, "disagree": 0, "too_close_to_tell": 1}, "mean_difference": -0.0065, "mean_absolute_difference_as_percent_of_the_mean_size": 6.4, "mean_absolute_difference_in_changes_between_members_as_percent_of_their_mean_size": null}}}, {"quantity": "the barrier of the step through the defect, as the mean of its two directions, less the clean wall's, in eV", "methods_and_checks": ["Plane-wave PAW DFT at 0 K in the DFT code. The structures are r²SCAN+rVV10's, and the other methods are single points on those, scaled to their own lattices. These barriers are for a periodic cell, and none has been checked against a measurement. In AlN eight defects' effects on one changed by 100% of their mean size, on average, in a cell of twice the area. The wall was held flat, so that all the rows of atoms in one plane reverse together. A wall that moves row by row meets lower barriers."], "members": [{"member": "one defect to 99 Å²", "r²SCAN+rVV10": 0.034, "r²SCAN": 0.042, "PBEsol": 0.034, "LDA": 0.016, "HSE06": 0.044}, {"member": "one defect to 197 Å²", "r²SCAN+rVV10": -0.155, "r²SCAN": -0.146, "PBEsol": -0.146, "LDA": -0.173, "HSE06": -0.151}], "agreement": {"margin": 0.02, "all methods": {"on_each_member's_sign": {"agree": 1, "disagree": 0, "too_close_to_tell": 1}, "on_each_pair's_order": {"agree": 1, "disagree": 0}}, "r²SCAN against r²SCAN+rVV10": {"on_each_member's_sign": {"agree": 2, "disagree": 0}, "on_each_pair's_order": {"agree": 1, "disagree": 0}, "mean_difference": 0.0085, "mean_absolute_difference_as_percent_of_the_mean_size": 9.0, "mean_absolute_difference_in_changes_between_members_as_percent_of_their_mean_size": 0.5}, "PBEsol against r²SCAN+rVV10": {"on_each_member's_sign": {"agree": 2, "disagree": 0}, "on_each_pair's_order": {"agree": 1, "disagree": 0}, "mean_difference": 0.0045, "mean_absolute_difference_as_percent_of_the_mean_size": 4.8, "mean_absolute_difference_in_changes_between_members_as_percent_of_their_mean_size": 4.8}, "LDA against r²SCAN+rVV10": {"on_each_member's_sign": {"agree": 1, "disagree": 0, "too_close_to_tell": 1}, "on_each_pair's_order": {"agree": 1, "disagree": 0}, "mean_difference": -0.018, "mean_absolute_difference_as_percent_of_the_mean_size": 19.0, "mean_absolute_difference_in_changes_between_members_as_percent_of_their_mean_size": 0.0}, "HSE06 against r²SCAN+rVV10": {"on_each_member's_sign": {"agree": 2, "disagree": 0}, "on_each_pair's_order": {"agree": 1, "disagree": 0}, "mean_difference": 0.007, "mean_absolute_difference_as_percent_of_the_mean_size": 7.4, "mean_absolute_difference_in_changes_between_members_as_percent_of_their_mean_size": 3.2}}}, {"quantity": "the highest climb to pass the defect, in the harder direction, less the clean wall's barrier, in eV", "methods_and_checks": ["Plane-wave PAW DFT at 0 K in the DFT code. The structures are r²SCAN+rVV10's, and the other methods are single points on those, scaled to their own lattices. These barriers are for a periodic cell, and none has been checked against a measurement. In AlN eight defects' effects on one changed by 100% of their mean size, on average, in a cell of twice the area. The wall was held flat, so that all the rows of atoms in one plane reverse together. A wall that moves row by row meets lower barriers."], "members": [{"member": "one defect to 99 Å²", "r²SCAN+rVV10": 0.131, "r²SCAN": 0.137, "PBEsol": 0.126, "LDA": 0.119, "HSE06": 0.14}, {"member": "one defect to 197 Å²", "r²SCAN+rVV10": 0.101, "r²SCAN": 0.095, "PBEsol": 0.091, "LDA": 0.104, "HSE06": 0.094}], "agreement": {"margin": 0.02, "all methods": {"on_each_member's_sign": {"agree": 2, "disagree": 0}, "on_each_pair's_order": {"agree": 0, "disagree": 0, "too_close_to_tell": 1}}, "r²SCAN against r²SCAN+rVV10": {"on_each_member's_sign": {"agree": 2, "disagree": 0}, "on_each_pair's_order": {"agree": 1, "disagree": 0}, "mean_difference": 0.0, "mean_absolute_difference_as_percent_of_the_mean_size": 5.2, "mean_absolute_difference_in_changes_between_members_as_percent_of_their_mean_size": 40.0}, "PBEsol against r²SCAN+rVV10": {"on_each_member's_sign": {"agree": 2, "disagree": 0}, "on_each_pair's_order": {"agree": 1, "disagree": 0}, "mean_difference": -0.0075, "mean_absolute_difference_as_percent_of_the_mean_size": 6.5, "mean_absolute_difference_in_changes_between_members_as_percent_of_their_mean_size": 16.7}, "LDA against r²SCAN+rVV10": {"on_each_member's_sign": {"agree": 2, "disagree": 0}, "on_each_pair's_order": {"agree": 0, "disagree": 0, "too_close_to_tell": 1}, "mean_difference": -0.0045, "mean_absolute_difference_as_percent_of_the_mean_size": 6.5, "mean_absolute_difference_in_changes_between_members_as_percent_of_their_mean_size": 50.0}, "HSE06 against r²SCAN+rVV10": {"on_each_member's_sign": {"agree": 2, "disagree": 0}, "on_each_pair's_order": {"agree": 1, "disagree": 0}, "mean_difference": 0.001, "mean_absolute_difference_as_percent_of_the_mean_size": 6.9, "mean_absolute_difference_in_changes_between_members_as_percent_of_their_mean_size": 53.3}}}]}